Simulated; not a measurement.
{"title": "Diffusion of Pd through Ti₂N, as an interstitial", "series": ["Guests in Ti₂N, between the sites", "Pd in conducting nitrides, between the sites"], "method": "Plane-wave PAW DFT in our DFT code, in a neutral periodic cell of the ideal crystal, of fixed size, at 0 K, with no zero-point energy or spin–orbit coupling. The learned potential PET-MAD-S 1.6 proposed starting structures, and gives none of the values. r²SCAN relaxed them with quicker settings: a 2×2×2 k-mesh, a smearing of 0.2 eV, coarser grids, larger cores for a host's late metals, and plane waves that fade out around 390 eV. r²SCAN's energies are single points at those structures, on a 6×6×6 mesh (interpolated from a coarser one) with that cutoff at 510 eV and a search for lower electronic and magnetic states, and are extrapolated from a smearing of 0.1 eV to none. PBEsol, RPBE and optB86b-vdW gave single points on the coarse mesh, with spin only where r²SCAN has moments and with those structures stretched to each one's own lattice, and take r²SCAN's correction for the mesh.", "search": "The potential found 14 forms and tried 67 paths between them. r²SCAN then made 18 relaxations, screened the saddles that could matter by single points, and made 5 climbing-image elastic bands, from bent starts. No saddle's vibrations were calculated. The search lets the guest push out a host atom that stays near, but adds no other defect to the ideal crystal. This is diffusion through the perfect lattice, while in a real film grain boundaries are often much faster.", "definitions": "The migration barrier is the highest saddle of the lowest path found on which the guest can travel without end, over the defect's lowest form. The highest saddle over the guest's own element is the solution energy plus the barrier. The guest comes from face-centred cubic Pd. A relaxation volume is by how much the defect would swell the crystal at a fixed shape (which the bulk modulus also assumes), and directions are on the conventional cell's three axes.", "known_errors": "Interstitials' barriers in compounds haven't been checked against measurements. In tests, a final mesh 1.6 times as dense moved 9 barriers by 0.01 eV on average (0.4% of their size, and 0.03 eV at most), and 21 vacancies' formation energies by 0.03 eV on average (1.4% of their size, and 0.13 eV at most). Cells of twice the size moved 14 barriers by 0.09 eV on average (3.0% of their size, and 0.39 eV at most), and 12 vacancies' formation energies by 0.07 eV on average (2.3% of their size, and 0.29 eV at most). VASP in our DFT code's place moved 7 barriers by 0.01 eV on average (0.3% of their size, and 0.02 eV at most), and 4 vacancies' formation energies by 0.01 eV on average (0.3% of their size, and 0.02 eV at most). The search can miss a lower path or form. Of 53 routes that a test searched again, twice as hard and with other potentials, 4 ended with a saddle or a resting form over 0.1 eV lower, and 2 with one that much higher, by up to 23% of the barrier. ", "host": {"name": "Ti₂N", "structure": "anti-rutile", "space_group": "P4_2/mnm (136)", "r²SCAN lattice constants, Å": [4.935, 4.935, 3.023], "r²SCAN bulk modulus, GPa": 217, "supercell": "96 sites, at least 11.57 Å from their images", "formation energy, eV per atom": {"r²SCAN": -1.47, "PBEsol": -1.47, "RPBE": -1.18, "optB86b-vdW": -1.45}, "r²SCAN chemical potentials, in eV from the pure elements'": {"Ti-rich": {"Ti": 0.0, "N": -4.4}, "N-rich": {"Ti": -2.2, "N": 0.0}}}, "values": {"migration barrier, eV": {"r²SCAN": 0.54, "PBEsol": 0.56, "RPBE": 0.53, "optB86b-vdW": 0.53}, "solution energy, eV": {"r²SCAN": 3.76, "PBEsol": 3.72, "RPBE": 3.68, "optB86b-vdW": 3.55}, "highest saddle over the guest's own element, eV": {"r²SCAN": 4.3, "PBEsol": 4.28, "RPBE": 4.21, "optB86b-vdW": 4.08}, "directions": "That barrier is for travel along [0 0 1] or any equivalent.", "migration barrier in all three dimensions, eV": {"r²SCAN": 2.4, "PBEsol": 2.52, "RPBE": 2.15, "optB86b-vdW": 2.42}, "agreement": "r²SCAN, PBEsol, RPBE and optB86b-vdW put the migration barrier from 0.53 to 0.56 eV, a spread of 6% of r²SCAN's value."}, "rates": {"about": "Each is log₁₀ of a rate in s⁻¹, as ν exp(−E/kT) with that functional's energy. ν is 3.2 THz, the frequency in a sine-shaped well of the limiting hop's r²SCAN height, length and mass. That leaves out the entropy and the number of equivalent hops, which can add two or more decades, and an error of 0.1 eV is 0.75 decades at 400 °C.", "one interstitial's passages over the highest saddle": {"100 °C": {"r²SCAN": 5.2, "PBEsol": 4.9, "RPBE": 5.4, "optB86b-vdW": 5.3}, "400 °C": {"r²SCAN": 8.5, "PBEsol": 8.3, "RPBE": 8.6, "optB86b-vdW": 8.5}, "800 °C": {"r²SCAN": 10.0, "PBEsol": 9.9, "RPBE": 10.0, "optB86b-vdW": 10.0}}}, "the lowest form, in r²SCAN": {"form": "The guest lies off the sites, 1.93 Å from the nearest.", "guest's nearest atoms' distances, Å": {"Ti": [2.31, 2.31, 2.31, 2.32, 2.84, 2.84, 2.84, 2.85], "N": [2.65, 2.65, 2.65, 2.66]}, "guest's moment, μB": 0.0, "relaxation volume, Å³": 14.6, "atoms around the guest (x y z from it, Å)": "Ti 1.25 1.75 -0.85; Ti 1.75 -1.26 0.84; Ti -1.76 1.26 0.84; Ti -1.26 -1.75 -0.84; N 0.00 2.55 0.74; N 2.54 -0.01 -0.75; N -0.01 -2.55 0.74; N -2.55 0.00 -0.75; Ti 0.97 1.45 2.24; Ti -0.98 -1.45 2.24; Ti 1.45 -0.98 -2.24; Ti -1.45 0.97 -2.24; N 2.49 -0.01 2.27; N -2.50 0.01 2.27; N 0.01 2.49 -2.28; N -0.02 -2.50 -2.28"}, "the highest saddle, in r²SCAN": {"on a hop in which": "the guest moves 1.52 Å", "guest's nearest atoms' distances, Å": {"Ti": [2.24, 2.26, 2.51, 2.51, 2.51, 2.51], "N": [2.57, 2.59]}, "guest's moment, μB": 0.0, "relaxation volume, Å³": 14.7, "atoms around the guest (x y z from it, Å)": "Ti -1.34 1.80 0.00; Ti 1.33 -1.83 0.00; Ti 1.63 1.11 -1.55; Ti 1.63 1.11 1.55; Ti -1.61 -1.17 -1.54; Ti -1.61 -1.17 1.54; N -2.57 -0.03 0.00; N 2.59 -0.02 0.00; N 0.00 2.50 -1.50; N 0.00 2.50 1.50; N 0.02 -2.55 -1.50; N 0.02 -2.55 1.50; Ti -0.98 1.44 -2.98; Ti -0.98 1.44 2.98; Ti 1.00 -1.49 -2.98; Ti 1.00 -1.49 2.98"}, "path": {"about": "Energies here are r²SCAN's with the quicker settings, over form A, which is the lowest with the final ones. These hops can be repeated without end, and each round advances the guest by 1.51 Å along [0 0 1] on average.", "forms": {"A": {"energy, eV": 0.0, "form": "The guest lies off the sites, 1.93 Å from the nearest."}}, "hops": [{"from": "A", "to": "A", "in which": "the guest moves 1.52 Å", "top, eV": 0.52}]}, "run_times": ["r²SCAN relaxation of the perfect supercell, in our DFT code (96 atoms): 59 s on 16 vCPUs (AMD EPYC).", "r²SCAN single points at the full cutoff, on the fine mesh with a search for lower electronic states, and on the coarse mesh, in our DFT code (96 atoms): 1,086 s on 16 vCPUs (Intel Xeon).", "single points in PBEsol, RPBE, optB86b-vdW, in our DFT code (96 atoms): 85 s on 8 vCPUs (AMD EPYC).", "relaxations of a reference crystal or molecule in each functional, in our DFT code, 8 runs (1 to 6 atoms): 7 to 43 s each on 8 vCPUs (AMD EPYC, Intel Xeon).", "a search for forms and paths with the learned potential PET-MAD-S 1.6, which only proposes structures (97 atoms): 1,199 s on 8 vCPUs (Intel Xeon).", "a stretch of the search for the lowest path, which is many r²SCAN relaxations and elastic bands, in our DFT code (97 atoms): 150 s on one H100.", "r²SCAN single points at the full cutoff, on the fine mesh with a search for lower electronic states, and on the coarse mesh, in our DFT code, 4 runs (97 atoms): 32 to 42 s each on one H100.", "single points in PBEsol, RPBE, optB86b-vdW, in our DFT code (97 atoms): 31 s on one H100."]}